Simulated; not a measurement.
{"formula": "Mo6Mn6C", "space_group": "Fd-3m", "property": "magnetocrystalline anisotropy and orbital moments", "method": {"name": "r²SCAN with spin–orbit coupling, by second variation with a local stand-in for r²SCAN's exchange–correlation kernel in the spins' response", "program": "dft", "known_error": "We haven't tested its orbital moments against measurements."}, "notes": ["Orbital moments are means over a site's atoms, within atomic spheres, in second variation, and positive where parallel to the atom's spin.", "The finest k-mesh has 125 points, with 189 empty bands and a smearing of 0.1 eV.", "The remaining notes are on the crystal's structure and ground state.", "r²SCAN can give a metal moments that are too large, or that the real one lacks, and can choose the wrong order."], "structure": {"origin_choice": 2, "cell": {"a": 11.147}, "sites": [["Mo", "48f", 0.4346, 0.125, 0.125], ["Mn", "16c", 0, 0, 0], ["Mn", "32e", 0.209, 0.209, 0.209], ["C", "8b", 0.375, 0.375, 0.375]], "relaxed_in": "r²SCAN", "starting_structure": "a guess, made by putting other elements into another crystal's structure, and relaxing or resizing it with learned potentials"}, "values": {"anisotropy_constant_MJ_per_m3": null, "spin_magnetisation_T": 0.4, "orbital_moments_μB": {"spins along a": {"Mo": -0.006, "Mn1": 0.005, "Mn2": 0.014}}}, "ground_state": {"method": "r²SCAN", "program": "dft", "energy_above_hull_meV_per_atom": 76, "magnetic_order": "ferrimagnetic"}, "notes_on_the_results": {"notes": ["In the calculated order, spins are opposed in all of the Mn1–Mn2 pairs at 2.42 Å and in none of the Mn2–Mn2 pairs at 2.65 Å. An element's sites are numbered as they come in the structure. The real crystal's pattern can be another.", "Spin–orbit coupling is added to the collinear state by second variation. In r²SCAN the spin moments within atomic spheres are Mo −0.11, Mn1 −2.37, Mn2 2.85, C 0.06 μB.", "The crystal and its order are cubic, so to second order in the coupling no direction is favoured. The fourth-order constant that is left isn't calculated. In a metal it is usually some hundredths of a MJ/m³, but can be much more where an atom has a large orbital moment."]}, "run_times": {"this_property": ["r²SCAN single point with force-theorem magnetic anisotropy (26 atoms, 5×5×5 k-mesh, spin-polarised): 99 s on 16 vCPUs (Intel Xeon)."]}}